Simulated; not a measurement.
{"formula": "Sr2Y2Si2O", "space_group": "I4/mmm", "property": "orbital make-up of the electronic states", "method": {"name": "r²SCAN, with Löwdin's projections of the states", "program": "our DFT code", "known_error": "In our tests on 61 crystals, our DFT code and VASP agreed within 0.05 eV on a centre and 1 point on a share nine times in ten, but another choice of orbitals often changes a share by 10 to 60% of itself, and typically moves a centre by 0.1 eV, or by 0.3 for an early metal's d and 0.7 for a metal's p."}, "notes": ["Our DFT code projects the states on free atoms' orbitals, made orthogonal by Löwdin's method, and our own script averages over energy, so counts and shares are approximate.", "A shell's centre is the mean energy of the middle 80% of its filled states, over all its element's atoms, and its marks are the means around their 10% and 90% points. Its count includes its share of the bonds, so a formally empty shell has one too.", "What a shell has below the lowest energy that is counted, as in the 2s bands of N, O and F, is left out, so its count can be short.", "Energies are from the Fermi level, and states are counted down to −12 eV. A shell may have gaps between its marks, so its centre is a mean and needn't be a level. Weight in a distant band can pull a mark far out, and the centre too.", "Densities of states are of both spins, and are converged to about 5%, except beside narrow peaks and in dips. Those at the Fermi level are averaged over about 0.1 eV, so beside a steep edge they take in its tail.", "The rest of the states lies in shells that aren't named, such as most elements' outer s, or in no orbital, as between the atoms. Most metals' empty p shells aren't projected on, so their neighbours' counts and shares take in part of that weight.", "The empty d shell of Sr is projected on for the shares, and not for the counts.", "The d shells of Sr and Y are wide enough to take in part of the neighbours' states, so their weight in the filled states and at the Fermi level can be too high."], "caution": "The crystal's structure or ground state is in some doubt; see the notes after the results.", "values": {"filled_shells": {"Y 4d": {"electrons_per_atom": 1.8, "centre_eV": -3.06, "lower_mark_eV": -6.7, "upper_mark_eV": -0.9}, "Si 3p": {"electrons_per_atom": 3.8, "centre_eV": -1.52, "lower_mark_eV": -2.5, "upper_mark_eV": -0.6}, "O 2p": {"electrons_per_atom": 5.0, "centre_eV": -5.57, "lower_mark_eV": -6.4, "upper_mark_eV": -4.9}}, "states_at_the_fermi_level_per_eV_per_atom": 0.085, "mean_states_per_eV_per_atom_in_ranges_from_the_fermi_level": {"−1.5 to 0 eV": 0.57, "−0.3 to 0 eV": 0.11, "0 to 0.3 eV": 0.099, "0 to 1.5 eV": 0.52}, "shares_at_the_fermi_level_percent": {"Si 3p": 59, "Y 4d": 22, "Sr 4d": 10, "O 2p": 2, "the rest": 6}, "states_at_the_fermi_level_per_eV_per_atom_of_its_element": {"Sr 4d": 0.031, "Y 4d": 0.066, "Si 3p": 0.18, "O 2p": 0.013}}, "structure": {"cell": {"a": 4.638, "c": 16.476}, "sites": [["Sr", "4e", 0, 0, 0.1752], ["Y", "4c", 0, 0.5, 0], ["Si", "4e", 0, 0, 0.3778], ["O", "2a", 0, 0, 0]], "relaxed_in": "r²SCAN", "starting_structure": "a guess, made by putting other elements into a known structure and scaling its cell"}, "ground_state": {"method": "r²SCAN", "program": "our DFT code", "energy_above_hull_meV_per_atom": 0, "magnetic_order": "none"}, "notes_on_the_results": {"notes": ["Within 1.5 eV of the Fermi level the density of states, per eV and atom and averaged over about 0.1 eV, is highest (1.70) at −1.40 eV. It stays above half of that from −1.53 to −1.27 eV, which reaches beyond those 1.5 eV. Within 1.5 eV of the Fermi level it is lowest (0.065) at −0.05 eV.", "The remaining notes are on the crystal's structure and ground state.", "The ground state's bands, in r²SCAN, touch or overlap only slightly, and that functional can close a real gap."]}, "run_times": {"this_property": ["Our DFT code, r²SCAN single point with density of states, 2 runs (7 atoms, 8×8×8 k-mesh, 15×15×15 k-mesh for the density of states): 15 s each on 16 vCPUs (AMD EPYC).", "Of these, the runs added for the analysis of the shells (methods run: r²SCAN) used 4.0 vCPU-minutes.", "Of these, the runs added for the analysis of the Fermi level (methods run: r²SCAN) used 4.0 vCPU-minutes.", "A calculation may also rest on runs that weren't added for it."]}}